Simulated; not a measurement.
{"formula": "La5Au2C2", "space_group": "Pbam", "property": "Bader charges", "method": {"name": "r²SCAN, with Bader's analysis of the density", "program": "our DFT code", "known_error": "In our tests on over 100 crystals, our DFT code's and VASP's mean charges of an element differed by 0.01 e in the median, and by about 0.3 e at most, in perchlorates, where our DFT code's match a calculation with all the electrons."}, "notes": ["Sites are numbered by element in the order of the structure's list, and are given only where an element's atoms differ by 0.05 e or more.", "A Bader charge is not an oxidation state: in a salt it's usually smaller, and in an alloy it also counts how the atoms share the space.", "Our own script averages the atoms' charges, and gives any maximum of the density on a bond between two like atoms of a non-metal or metalloid to those atoms.", "Electrons between the atoms, as in an electride, count as an atom's unless the density has a maximum there.", "The values leave out spin–orbit coupling.", "The remaining notes are on the crystal's structure and ground state.", "r²SCAN can give a metal moments that are too large, or that the real one lacks, and can choose the wrong order."], "caution": "The crystal's structure or ground state is in some doubt; see the notes after the results.", "values": {"mean_charges_e": {"La": 1.28, "Au": -1.85, "C": -1.36}, "charges_of_unlike_sites_e": {"La1": 0.97, "La2": 1.44, "La3": 1.28}, "mean_basin_volumes_Å3": {"La": 26.2, "Au": 37.4, "C": 15.7}}, "structure": {"cell": {"a": 8.831, "b": 13.303, "c": 4.035}, "sites": [["La", "2a", 0, 0, 0], ["La", "4g", 0.168, 0.2957, 0], ["La", "4h", 0.1561, 0.5634, 0.5], ["Au", "4h", 0.0444, 0.8266, 0.5], ["C", "4g", 0.0397, 0.4548, 0]], "relaxed_in": "r²SCAN", "starting_structure": "a guess, made by putting other elements into another crystal's structure, and relaxing or resizing it with learned potentials"}, "ground_state": {"method": "r²SCAN", "program": "our DFT code", "energy_above_hull_meV_per_atom": 0, "magnetic_order": "ferromagnetic", "kind_of_order_is_decided_in_this_method": false}, "notes_on_the_results": {"notes": ["The remaining notes are on the crystal's structure and ground state.", "The magnetic order is undecided, since the lowest states are too close to rank with confidence."]}, "run_times": {"this_property": ["Our DFT code, r²SCAN single point with Bader charges (18 atoms, 216 k-points, spin-polarised): 1.7 min on 16 vCPUs (AMD EPYC)."]}}